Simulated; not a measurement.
{"formula": "SrNb2S4", "space_group": "Pbcm", "property": "band gap", "method": {"name": "HSE06, without phonons or spin–orbit coupling, but for the values that name the coupling", "program": "dft", "known_error": "In our tests on 150 semiconductors to which it gave 1 to 4 eV, HSE06 missed the measured gap by 0.3 eV on average, and was up to about 1 eV too narrow in ionic ones."}, "notes": ["HSE06's band edges were sought on its k-mesh, at points where the ground state's bands lie at or near their edges, and where its own levels pointed to a narrower gap. So a place that symmetry doesn't fix is usually taken from those bands, and is only rough.", "Coordinates of k are in the reciprocal axes of the conventional cell."], "values": {"band_gap_eV": 1.15, "gap_type": "indirect", "valence_top_at": "Γ", "conduction_bottom_at": "near k = (0, 0, 0.46)", "least_direct_gap_eV": 1.53, "least_direct_gap_at": "Γ", "band_gap_with_spin_orbit_eV": 1.15}, "structure": {"cell": {"a": 5.887, "b": 14.852, "c": 6.786}, "sites": [["Sr", "4d", 0.1886, 0.0027, 0.25], ["Nb", "4c", 0.3355, 0.25, 0], ["Nb", "4d", 0.1684, 0.7504, 0.25], ["S", "4d", 0.4924, 0.6459, 0.25], ["S", "4d", 0.5051, 0.8548, 0.25], ["S", "8e", -0.0004, 0.1451, 0.5006]], "relaxed_in": "r²SCAN", "starting_structure": "a guess, made by putting other elements into another crystal's structure, and relaxing or resizing it with learned potentials"}, "ground_state": {"method": "r²SCAN", "program": "dft", "energy_above_hull_meV_per_atom": 0, "band_gap_eV": 0.79, "magnetic_order": "none"}, "notes_on_the_results": {"notes": ["Spin–orbit coupling doesn't change the gap in r²SCAN on this structure, and so is taken not to change HSE06's."]}, "run_times": {"this_property": ["HSE06 single point with band energies (28 atoms, 24 k-points, bands at 7 k-points): 68 s on 32 vCPUs (AMD EPYC).", "HSE06 single point (28 atoms, 24 k-points): 2.8 min on 32 vCPUs (AMD EPYC).", "r²SCAN+SOC single point with band energies (28 atoms, 24 k-points, with a search for the band edges over many further k-points): 60 s on 16 vCPUs (AMD EPYC).", "Together these used 2.4 vCPU-hours.", "Of these, the runs added for a study of the band edges with spin–orbit coupling (methods run: r²SCAN+SOC) used 16 vCPU-minutes.", "A calculation may also rest on runs that weren't added for it."]}}